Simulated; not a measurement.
{"series": "Mg at the Σ5 (210)[001] symmetric tilt boundary of bcc metals", "what_changes": "the host", "about": "These values are gathered from the members' own records, and the series may have further members that aren't given here. A pair of members is compared in the methods that have both. The methods disagree on it if two put it in opposite orders, each by more than any stated margin, and it's otherwise too close to tell if one is within that margin. Signs are counted likewise. A percentage is null where the mean size is within the margin. Agreement between methods doesn't show that they're right.", "quantities": [{"quantity": "segregation energy, in eV: the guest's lowest form at the boundary less its lowest in the bulk, so negative where it's bound", "methods_and_checks": ["r²SCAN relaxations, from a learned potential's search, with the other methods as single points on those structures, scaled to their own lattices. They're at 0 K, with one guest in a small periodic cell. In our tests on 14 cases in metals, twice the area moved the lowest segregation energy by 0.04 eV on average (6% of the mean size, and at most 0.20 eV), and the change in the work of separation by 0.05 eV on average (5% of the mean size, and at most 0.39 eV). Harder searches on other potentials found a form over 0.05 eV lower, in the bulk or at the boundary, in none of 40 random cases, and on the faces in 1 of 40. This sort missed its lab check, of segregation energies in metals. Differences between guests' enthalpies in one metal were off by 0.43 eV, or 139% of their measured size. The median of three of our higher-energy boundaries stood for a polycrystal. Ours is the lowest site's energy at 0 K, while a measurement is made hot, and averages over many sites."], "members": [{"member": "Mo", "r²SCAN": -0.64, "PBEsol": -0.52, "RPBE": -0.59}, {"member": "W", "r²SCAN": -0.9, "PBEsol": -0.73, "RPBE": -0.8}], "agreement": {"margin": 0.05, "all methods": {"on_each_member's_sign": {"agree": 2, "disagree": 0}, "on_each_pair's_order": {"agree": 1, "disagree": 0}}, "PBEsol against r²SCAN": {"on_each_member's_sign": {"agree": 2, "disagree": 0}, "on_each_pair's_order": {"agree": 1, "disagree": 0}, "mean_difference": 0.145, "mean_absolute_difference_as_percent_of_the_mean_size": 18.8, "mean_absolute_difference_in_changes_between_members_as_percent_of_their_mean_size": 19.2}, "RPBE against r²SCAN": {"on_each_member's_sign": {"agree": 2, "disagree": 0}, "on_each_pair's_order": {"agree": 1, "disagree": 0}, "mean_difference": 0.075, "mean_absolute_difference_as_percent_of_the_mean_size": 9.7, "mean_absolute_difference_in_changes_between_members_as_percent_of_their_mean_size": 19.2}}}, {"quantity": "change in the ideal work of separation, in eV for each guest, when the boundary is parted into two free faces, with the guest in its lowest form on or just under either face", "methods_and_checks": ["r²SCAN relaxations, from a learned potential's search, with the other methods as single points on those structures, scaled to their own lattices. They're at 0 K, with one guest in a small periodic cell. In our tests on 14 cases in metals, twice the area moved the lowest segregation energy by 0.04 eV on average (6% of the mean size, and at most 0.20 eV), and the change in the work of separation by 0.05 eV on average (5% of the mean size, and at most 0.39 eV). Harder searches on other potentials found a form over 0.05 eV lower, in the bulk or at the boundary, in none of 40 random cases, and on the faces in 1 of 40. This sort passed its lab check, of the sign of a guest's effect on cohesion in metals. Most of those measurements are loose, and the size of the change is unchecked."], "members": [{"member": "Mo", "r²SCAN": -1.61, "PBEsol": -1.81, "RPBE": -1.51}, {"member": "W", "r²SCAN": -2.04, "PBEsol": -2.21, "RPBE": -1.92}], "agreement": {"margin": 0.05, "all methods": {"on_each_member's_sign": {"agree": 2, "disagree": 0}, "on_each_pair's_order": {"agree": 1, "disagree": 0}}, "PBEsol against r²SCAN": {"on_each_member's_sign": {"agree": 2, "disagree": 0}, "on_each_pair's_order": {"agree": 1, "disagree": 0}, "mean_difference": -0.185, "mean_absolute_difference_as_percent_of_the_mean_size": 10.1, "mean_absolute_difference_in_changes_between_members_as_percent_of_their_mean_size": 7.0}, "RPBE against r²SCAN": {"on_each_member's_sign": {"agree": 2, "disagree": 0}, "on_each_pair's_order": {"agree": 1, "disagree": 0}, "mean_difference": 0.11, "mean_absolute_difference_as_percent_of_the_mean_size": 6.0, "mean_absolute_difference_in_changes_between_members_as_percent_of_their_mean_size": 4.7}}}]}